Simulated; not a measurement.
{"series": "Thermal ALD on IrAl(110) from IrCl(CO)3", "what_changes": "the co-reactant", "about": "These values are gathered from the members' own records, and the series may have further members that aren't given here. A pair of members is compared in the methods that have both. The methods disagree on it if two put it in opposite orders, each by more than any stated margin, and it's otherwise too close to tell if one is within that margin. Signs are counted likewise. A percentage is null where the mean size is within the margin. Agreement between methods doesn't show that they're right.", "quantities": [{"quantity": "the lowest temperature at which the film grows, limited or not, in K", "methods_and_checks": ["Our own mean-field simulations of thermal ALD on one face of the film, every 25 °C from 50 to 650 °C, with rate constants from plane-wave DFT: rev-vdW-DF2's structures and vibrations, and each functional's single points. Doses are 10 Pa of the precursor for 2 s and 100 Pa of each co-reactant for 10 s. optB88-vdW is close kin to rev-vdW-DF2, and RPBE has no dispersion, which can give a molecule a false barrier to landing. The model has only the film's own surface and buries free carbon only where a quantity says so, so it can miss the decomposition that ends a real window. It assumes that by-products never return, so that an uphill cycle can run, that a dose of Si or B limits itself, and that just one layer of a compound film can react in a cycle, and mixes freely. It also assumes that H and a co-reactant's own species don't crowd the precursor's, though in DFT's layers they do. Many windows rest on that, so a note gives rev-vdW-DF2's value with shared crowding where it differs. Each cycle has its own list of steps, whose choice can change a carbon-bearing precursor's growth hundreds of times, and decide whether there is any. A full layer can jam, since a step's products need their whole size in it, which can give a false lack of growth. Growth can be very sensitive to those sizes: making one residue 7% smaller cut one cycle's a hundredfold, and giving fragments that differ only in H their own sizes, in place of one, moved some onsets by over 200 K, in several functionals alike. Growth counts as the film's where it's near its composition, the precursor doesn't go on depositing with its residues, and no one foreign solid stays favoured, with over one atom a nm² of its foreign elements on the face, through all the doses (in unlimited growth, the precursor's) of the last cycle, or of most of the last ones where they swing. One usually is after some dose, so a real film may be impure. Growth doesn't count as self-limited where a longer dose of the precursor, or of a co-reactant with Al or Zn, was found to raise the deposit steeply, to several layers. All four functionals put every checked deposition from a halide, a carbonyl or RuO4 too far uphill, by about half of its enthalpy's mean size, so a lack of growth, or etching, may be false even where they agree. This model missed our pass mark against published processes (70% of each outcome right, and temperatures within 50 K, better than guessing their median and 75% in order). So did an earlier version, whose cases guided its changes. It ran at its own doses, on flat faces, and is fitted to no case, but wasn't built blind to any. Growth counted, self-limited or not, at any temperature that the paper tried, unless one foreign solid stayed favoured. The figures are rev-vdW-DF2's. Its new cases are too few for a pass. Of 6 processes that grew the metal, it grew it in 3, but all of those are just old cases with one more dose. In 6 that grew an oxide or a nitride, it grew no metal, but nothing else either. For 7 precursors, its temperatures of decomposition were a mean 219 K from the published ones (42% of the absolute temperature; +162 K with its sign), or 120 K (23%; +40 K) if their carbon can become graphite, against 85 K for guessing their median. Many of the published ones are only upper bounds, and one is disputed. On the old cases, which are no test of the changes, it grew the metal in 19 of the 24 that did (RPBE in 4, and rev-vdW-DF2 in 2 if every adsorbate crowds every other), and wrongly in 3 of the 11 that didn't. It was off by 78 K (16%; +58 K) in 18 lowest reported temperatures of growth, against 47 K for guessing, and by 267 K (50%; +255 K) in 8 of decomposition, or 126 K (24%; +37 K) with graphite, against 86 K. Temperatures outside 50 to 650 °C count as those ends, and without graphite 9 of the 15 precursors didn't decompose below 650 °C. Most of the processes that grew the metal burn the ligands of Ru, Rh or Ir, and none confirms the model's growth from a chloride, or of a silicide or an aluminide. The model also missed our pass mark on published processes for Co, Cu, Ni, Pt, W and four nitrides, with no silicide or aluminide among them. They were listed beforehand, but the model was then changed after runs on closely related cycles, and a few weren't calculated. In rev-vdW-DF2 it grew the metal in 13 of 15 that did (7 if every adsorbate crowds every other, and 4 in RPBE), though two of those were only a Cu precursor's own decomposition. The count stayed at 13 until more of nitrogen's steps were added, which made it 14, but that came after these results had been seen, so the gain is no test. It grew the metal in just 2 of 12 more that had been set aside as poorer tests. It grew a conducting nitride in 2 of 10 that did, and only from 450 °C. Of 28 that gave an oxide, another nitride or nothing, it wrongly grew the conductor in 11 (4 with that crowding), and nothing in 14. With O₂ or O₃ as the only co-reactant, all 12 processes of Co, Cu, Ni and W really gave oxides, but it gave the metal in 7. It was off by a mean 122 K (23% of the absolute temperature; +89 K with its sign) in 11 lowest reported temperatures of growth, most of all on the nitrides, against 79 K for guessing their median. In 11 temperatures of decomposition, many only bounds and none on Cu or Ni, it was off by 264 K (51%; +264 K), or 135 K (26%; +84 K) with graphite, against 66 K. Those figures count as 650 °C the 2 that didn't grow below that, and the 7 that didn't decompose (1 with graphite)."], "members": [{"member": "Al(C2H5)3", "note": "None up to 923 K in r²SCAN+rVV10, optB88-vdW and RPBE. With shared crowding, none. The cycles already deposit from 673 K in r²SCAN+rVV10 (solid C), and only the favouring of that solid keeps this from counting. How much of it would form wasn't calculated. Any metal from the precursor by itself grows at this compound face's rates, though it would soon cover the face, so such growth may be false. The precursor's carbon has no sink in the model's main runs, so any that stays shuts the face, and limits the growth by assumption. A lack of deposition by the precursor alone, or a window's upper end, is therefore no sign that it's stable. In the other limit, if its carbon can also become graphite with no barrier, which may be too easy, the precursor alone first goes on depositing at 250 °C in rev-vdW-DF2. Only bare C atoms and chains become graphite, so any other fragments can jam the face, and delay that by over 100 K. IrCl3 (which is assumed to be as volatile as IrI3) leaves as fast as its vapour pressure in the model allows at 575 to 650 °C in r²SCAN+rVV10. That rate is an upper bound, and the pressure can be several powers of ten off, so any etching, onset or end of growth there is unsure. At 325 °C in rev-vdW-DF2 the cycles don't settle, but swing, and their mean is given. Such swings need the model's uniform layer, and may not be real. In rev-vdW-DF2 at 200 and 300 to 375 °C a dose converts or removes nearly all of the main solid in the one layer within reach, so with a deeper reach it might go on. Near or below the simulated amounts of Cl*, DFT's layers rebuild the face or react, so their saturation is unsure, and a real face may go on reacting.", "rev-vdW-DF2": 373.0}, {"member": "Al(CH3)2Cl and then H2", "note": "With shared crowding, 623 K. The cycles already deposit from 373 K in rev-vdW-DF2 (solid Al2O3) and 398 K in r²SCAN+rVV10 (solid Al2O3), and only the favouring of that solid keeps this from counting. How much of it would form wasn't calculated. Any metal from the precursor by itself grows at this compound face's rates, though it would soon cover the face, so such growth may be false. The precursor's carbon has no sink in the model's main runs, so any that stays shuts the face, and limits the growth by assumption. A lack of deposition by the precursor alone, or a window's upper end, is therefore no sign that it's stable. In the other limit, if its carbon can also become graphite with no barrier, which may be too easy, the precursor alone first goes on depositing at 250 °C in rev-vdW-DF2. Only bare C atoms and chains become graphite, so any other fragments can jam the face, and delay that by over 100 K. IrCl3 (which is assumed to be as volatile as IrI3) leaves as fast as its vapour pressure in the model allows at 575 to 650 °C in r²SCAN+rVV10. That rate is an upper bound, and the pressure can be several powers of ten off, so any etching, onset or end of growth there is unsure. At 200 °C in optB88-vdW the cycles don't settle, but swing, and their mean is given. Such swings need the model's uniform layer, and may not be real. In rev-vdW-DF2 at 175 to 400 °C a dose converts or removes nearly all of the main solid in the one layer within reach, so with a deeper reach it might go on. Near or below the simulated amounts of Cl*, DFT's layers rebuild the face or react, so their saturation is unsure, and a real face may go on reacting.", "rev-vdW-DF2": 473.0, "r²SCAN+rVV10": 523.0, "optB88-vdW": 473.0, "RPBE": 598.0}, {"member": "Al(CH3)3", "note": "None up to 923 K in rev-vdW-DF2, r²SCAN+rVV10, optB88-vdW and RPBE. The cycles already deposit from 373 K in rev-vdW-DF2 (solid C), 398 K in r²SCAN+rVV10 (solid C) and 673 K in optB88-vdW (solid C), and only the favouring of that solid keeps this from counting. How much of it would form wasn't calculated. Any metal from the precursor by itself grows at this compound face's rates, though it would soon cover the face, so such growth may be false. The precursor's carbon has no sink in the model's main runs, so any that stays shuts the face, and limits the growth by assumption. A lack of deposition by the precursor alone, or a window's upper end, is therefore no sign that it's stable. In the other limit, if its carbon can also become graphite with no barrier, which may be too easy, the precursor alone first goes on depositing at 250 °C in rev-vdW-DF2. Only bare C atoms and chains become graphite, so any other fragments can jam the face, and delay that by over 100 K. IrCl3 (which is assumed to be as volatile as IrI3) leaves as fast as its vapour pressure in the model allows at 575 to 650 °C in r²SCAN+rVV10. That rate is an upper bound, and the pressure can be several powers of ten off, so any etching, onset or end of growth there is unsure. At 400 °C in r²SCAN+rVV10 the cycles don't settle, but swing, and their mean is given. Such swings need the model's uniform layer, and may not be real. Near or below the simulated amounts of Cl*, DFT's layers rebuild the face or react, so their saturation is unsure, and a real face may go on reacting."}, {"member": "Al(CH3)3 and then H2", "note": "With shared crowding, 648 K. The cycles already deposit from 373 K in rev-vdW-DF2 (solid Al2O3) and 398 K in r²SCAN+rVV10 (solid Al2O3), and only the favouring of that solid keeps this from counting. How much of it would form wasn't calculated. Any metal from the precursor by itself grows at this compound face's rates, though it would soon cover the face, so such growth may be false. The precursor's carbon has no sink in the model's main runs, so any that stays shuts the face, and limits the growth by assumption. A lack of deposition by the precursor alone, or a window's upper end, is therefore no sign that it's stable. In the other limit, if its carbon can also become graphite with no barrier, which may be too easy, the precursor alone first goes on depositing at 250 °C in rev-vdW-DF2. Only bare C atoms and chains become graphite, so any other fragments can jam the face, and delay that by over 100 K. IrCl3 (which is assumed to be as volatile as IrI3) leaves as fast as its vapour pressure in the model allows at 575 to 650 °C in r²SCAN+rVV10. That rate is an upper bound, and the pressure can be several powers of ten off, so any etching, onset or end of growth there is unsure. Growth counts as self-limited at 275 °C in r²SCAN+rVV10, though it's unlimited at a lower temperature. Only thresholds tell the two apart, so it may still rise in step with the dose. At 225 and 300 °C in rev-vdW-DF2; 350 °C in optB88-vdW the cycles don't settle, but swing, and their mean is given. Such swings need the model's uniform layer, and may not be real. In rev-vdW-DF2 at 225 to 400 °C a dose converts or removes nearly all of the main solid in the one layer within reach, so with a deeper reach it might go on. Near or below the simulated amounts of Cl*, DFT's layers rebuild the face or react, so their saturation is unsure, and a real face may go on reacting.", "rev-vdW-DF2": 498.0, "r²SCAN+rVV10": 573.0, "optB88-vdW": 623.0, "RPBE": 823.0}, {"member": "Al(CH3CH(CH2)CH3)3", "note": "None up to 923 K in rev-vdW-DF2, r²SCAN+rVV10, optB88-vdW and RPBE. The cycles already deposit from 548 K in rev-vdW-DF2 (solid C), 573 K in r²SCAN+rVV10 (solid C) and 573 K in optB88-vdW (solid C), and only the favouring of that solid keeps this from counting. How much of it would form wasn't calculated. Any metal from the precursor by itself grows at this compound face's rates, though it would soon cover the face, so such growth may be false. The precursor's carbon has no sink in the model's main runs, so any that stays shuts the face, and limits the growth by assumption. A lack of deposition by the precursor alone, or a window's upper end, is therefore no sign that it's stable. In the other limit, if its carbon can also become graphite with no barrier, which may be too easy, the precursor alone first goes on depositing at 250 °C in rev-vdW-DF2. Only bare C atoms and chains become graphite, so any other fragments can jam the face, and delay that by over 100 K. IrCl3 (which is assumed to be as volatile as IrI3) leaves as fast as its vapour pressure in the model allows at 575 to 650 °C in r²SCAN+rVV10. That rate is an upper bound, and the pressure can be several powers of ten off, so any etching, onset or end of growth there is unsure. At 250 °C in rev-vdW-DF2; 250 to 275 °C in optB88-vdW the cycles don't settle, but swing, and their mean is given. Such swings need the model's uniform layer, and may not be real. In rev-vdW-DF2 at 250 to 375 °C a dose converts or removes nearly all of the main solid in the one layer within reach, so with a deeper reach it might go on. Near or below the simulated amounts of Cl*, DFT's layers rebuild the face or react, so their saturation is unsure, and a real face may go on reacting."}, {"member": "Al(N(CH3)2)3 and then H2", "note": "None up to 923 K in RPBE. The cycles already deposit from 498 K in rev-vdW-DF2 (solid C) and 523 K in r²SCAN+rVV10 (solid C), and only the favouring of that solid keeps this from counting. How much of it would form wasn't calculated. Any metal from the precursor by itself grows at this compound face's rates, though it would soon cover the face, so such growth may be false. The precursor's carbon has no sink in the model's main runs, so any that stays shuts the face, and limits the growth by assumption. A lack of deposition by the precursor alone, or a window's upper end, is therefore no sign that it's stable. In the other limit, if its carbon can also become graphite with no barrier, which may be too easy, the precursor alone first goes on depositing at 250 °C in rev-vdW-DF2. Only bare C atoms and chains become graphite, so any other fragments can jam the face, and delay that by over 100 K. IrCl3 (which is assumed to be as volatile as IrI3) leaves as fast as its vapour pressure in the model allows at 575 to 650 °C in r²SCAN+rVV10. That rate is an upper bound, and the pressure can be several powers of ten off, so any etching, onset or end of growth there is unsure. At 225 °C in rev-vdW-DF2; 250 °C in optB88-vdW the cycles don't settle, but swing, and their mean is given. Such swings need the model's uniform layer, and may not be real. In rev-vdW-DF2 at 200 to 400 °C a dose converts or removes nearly all of the main solid in the one layer within reach, so with a deeper reach it might go on. Near or below the simulated amounts of Cl*, DFT's layers rebuild the face or react, so their saturation is unsure, and a real face may go on reacting.", "rev-vdW-DF2": 548.0, "r²SCAN+rVV10": 598.0, "optB88-vdW": 523.0}, {"member": "AlCl3 and then H2", "note": "None up to 923 K in rev-vdW-DF2, r²SCAN+rVV10, optB88-vdW and RPBE. Any metal from the precursor by itself grows at this compound face's rates, though it would soon cover the face, so such growth may be false. The precursor's carbon has no sink in the model's main runs, so any that stays shuts the face, and limits the growth by assumption. A lack of deposition by the precursor alone, or a window's upper end, is therefore no sign that it's stable. In the other limit, if its carbon can also become graphite with no barrier, which may be too easy, the precursor alone first goes on depositing at 250 °C in rev-vdW-DF2. Only bare C atoms and chains become graphite, so any other fragments can jam the face, and delay that by over 100 K. IrCl3 (which is assumed to be as volatile as IrI3) leaves as fast as its vapour pressure in the model allows at 575 to 650 °C in r²SCAN+rVV10. That rate is an upper bound, and the pressure can be several powers of ten off, so any etching, onset or end of growth there is unsure. At 75 °C in rev-vdW-DF2, where no growth is given, Ir starts to deposit within 200 more cycles, though perhaps not as the pure film. A functional was run so long at one temperature at most, so growth may start late at others too. Near or below the simulated amounts of Cl*, DFT's layers rebuild the face or react, so their saturation is unsure, and a real face may go on reacting."}, {"member": "AlH(CH3)2", "note": "None up to 923 K in rev-vdW-DF2, r²SCAN+rVV10, optB88-vdW and RPBE. The cycles already deposit from 398 K in rev-vdW-DF2 (solid C) and 398 K in r²SCAN+rVV10 (solid C), and only the favouring of that solid keeps this from counting. How much of it would form wasn't calculated. Any metal from the precursor by itself grows at this compound face's rates, though it would soon cover the face, so such growth may be false. The precursor's carbon has no sink in the model's main runs, so any that stays shuts the face, and limits the growth by assumption. A lack of deposition by the precursor alone, or a window's upper end, is therefore no sign that it's stable. In the other limit, if its carbon can also become graphite with no barrier, which may be too easy, the precursor alone first goes on depositing at 250 °C in rev-vdW-DF2. Only bare C atoms and chains become graphite, so any other fragments can jam the face, and delay that by over 100 K. IrCl3 (which is assumed to be as volatile as IrI3) leaves as fast as its vapour pressure in the model allows at 575 to 650 °C in r²SCAN+rVV10. That rate is an upper bound, and the pressure can be several powers of ten off, so any etching, onset or end of growth there is unsure. Growth counts as self-limited at 250 to 300 °C in r²SCAN+rVV10, though it's unlimited at a lower temperature. Only thresholds tell the two apart, so it may still rise in step with the dose. At 375 °C in rev-vdW-DF2 the cycles don't settle, but swing, and their mean is given. Such swings need the model's uniform layer, and may not be real. In rev-vdW-DF2 at 350 °C a dose converts or removes nearly all of the main solid in the one layer within reach, so with a deeper reach it might go on. Near or below the simulated amounts of Cl*, DFT's layers rebuild the face or react, so their saturation is unsure, and a real face may go on reacting."}, {"member": "AlH3(N(CH3)3)", "note": "None up to 923 K in rev-vdW-DF2 and r²SCAN+rVV10. The cycles already deposit from 398 K in rev-vdW-DF2 (solid Al2O3) and 523 K in r²SCAN+rVV10 (solid C), and only the favouring of that solid keeps this from counting. How much of it would form wasn't calculated. Any metal from the precursor by itself grows at this compound face's rates, though it would soon cover the face, so such growth may be false. The precursor's carbon has no sink in the model's main runs, so any that stays shuts the face, and limits the growth by assumption. A lack of deposition by the precursor alone, or a window's upper end, is therefore no sign that it's stable. In the other limit, if its carbon can also become graphite with no barrier, which may be too easy, the precursor alone first goes on depositing at 250 °C in rev-vdW-DF2. Only bare C atoms and chains become graphite, so any other fragments can jam the face, and delay that by over 100 K. AlCl or IrCl3 (which is assumed to be as volatile as IrI3) leaves as fast as its vapour pressure in the model allows at 175 °C in rev-vdW-DF2; 575 to 650 °C in r²SCAN+rVV10; 150 to 200 °C in optB88-vdW. That rate is an upper bound, and the pressure can be several powers of ten off, so any etching, onset or end of growth there is unsure. At 150 to 200 °C in rev-vdW-DF2; 250 °C in r²SCAN+rVV10; 125 to 150 °C in optB88-vdW the cycles don't settle, but swing, and their mean is given. Such swings need the model's uniform layer, and may not be real. In rev-vdW-DF2 at 150 to 400 °C a dose converts or removes nearly all of the main solid in the one layer within reach, so with a deeper reach it might go on. Near or below the simulated amounts of Cl*, DFT's layers rebuild the face or react, so their saturation is unsure, and a real face may go on reacting.", "optB88-vdW": 348.0, "RPBE": 348.0}, {"member": "AlI3 and then H2", "note": "With shared crowding, 523 K. Any metal from the precursor by itself grows at this compound face's rates, though it would soon cover the face, so such growth may be false. The precursor's carbon has no sink in the model's main runs, so any that stays shuts the face, and limits the growth by assumption. A lack of deposition by the precursor alone, or a window's upper end, is therefore no sign that it's stable. In the other limit, if its carbon can also become graphite with no barrier, which may be too easy, the precursor alone first goes on depositing at 250 °C in rev-vdW-DF2. Only bare C atoms and chains become graphite, so any other fragments can jam the face, and delay that by over 100 K. IrCl3 (which is assumed to be as volatile as IrI3) leaves as fast as its vapour pressure in the model allows at 575 to 650 °C in r²SCAN+rVV10. That rate is an upper bound, and the pressure can be several powers of ten off, so any etching, onset or end of growth there is unsure. In rev-vdW-DF2 at 150 to 400 °C a dose converts or removes nearly all of the main solid in the one layer within reach, so with a deeper reach it might go on. Near or below the simulated amounts of Cl*, DFT's layers rebuild the face or react, so their saturation is unsure, and a real face may go on reacting.", "rev-vdW-DF2": 448.0, "r²SCAN+rVV10": 498.0, "optB88-vdW": 473.0, "RPBE": 423.0}], "agreement": {"all methods but RPBE": {"on_each_member's_sign": {"agree": 4, "disagree": 0}, "on_each_pair's_order": {"agree": 3, "disagree": 1, "too_close_to_tell": 2}}, "all methods": {"on_each_member's_sign": {"agree": 5, "disagree": 0}, "on_each_pair's_order": {"agree": 6, "disagree": 1, "too_close_to_tell": 2}}, "optB88-vdW against rev-vdW-DF2": {"on_each_member's_sign": {"agree": 4, "disagree": 0}, "on_each_pair's_order": {"agree": 3, "disagree": 1, "too_close_to_tell": 2}, "mean_difference": 31.2, "mean_absolute_difference_as_percent_of_the_mean_size": 8.9, "mean_absolute_difference_in_changes_between_members_as_percent_of_their_mean_size": 146.2}, "r²SCAN+rVV10 against rev-vdW-DF2": {"on_each_member's_sign": {"agree": 4, "disagree": 0}, "on_each_pair's_order": {"agree": 3, "disagree": 0, "too_close_to_tell": 3}, "mean_difference": 56.2, "mean_absolute_difference_as_percent_of_the_mean_size": 11.4, "mean_absolute_difference_in_changes_between_members_as_percent_of_their_mean_size": 23.1}, "RPBE against rev-vdW-DF2": {"on_each_member's_sign": {"agree": 3, "disagree": 0}, "on_each_pair's_order": {"agree": 1, "disagree": 0, "too_close_to_tell": 2}, "mean_difference": 142.0, "mean_absolute_difference_as_percent_of_the_mean_size": 33.5, "mean_absolute_difference_in_changes_between_members_as_percent_of_their_mean_size": 700.0}}}, {"quantity": "the width of the film's window of self-limited growth up to 400 °C, in K (25 for each temperature in it)", "methods_and_checks": ["Our own mean-field simulations of thermal ALD on one face of the film, every 25 °C from 50 to 650 °C, with rate constants from plane-wave DFT: rev-vdW-DF2's structures and vibrations, and each functional's single points. Doses are 10 Pa of the precursor for 2 s and 100 Pa of each co-reactant for 10 s. optB88-vdW is close kin to rev-vdW-DF2, and RPBE has no dispersion, which can give a molecule a false barrier to landing. The model has only the film's own surface and buries free carbon only where a quantity says so, so it can miss the decomposition that ends a real window. It assumes that by-products never return, so that an uphill cycle can run, that a dose of Si or B limits itself, and that just one layer of a compound film can react in a cycle, and mixes freely. It also assumes that H and a co-reactant's own species don't crowd the precursor's, though in DFT's layers they do. Many windows rest on that, so a note gives rev-vdW-DF2's value with shared crowding where it differs. Each cycle has its own list of steps, whose choice can change a carbon-bearing precursor's growth hundreds of times, and decide whether there is any. A full layer can jam, since a step's products need their whole size in it, which can give a false lack of growth. Growth can be very sensitive to those sizes: making one residue 7% smaller cut one cycle's a hundredfold, and giving fragments that differ only in H their own sizes, in place of one, moved some onsets by over 200 K, in several functionals alike. Growth counts as the film's where it's near its composition, the precursor doesn't go on depositing with its residues, and no one foreign solid stays favoured, with over one atom a nm² of its foreign elements on the face, through all the doses (in unlimited growth, the precursor's) of the last cycle, or of most of the last ones where they swing. One usually is after some dose, so a real film may be impure. Growth doesn't count as self-limited where a longer dose of the precursor, or of a co-reactant with Al or Zn, was found to raise the deposit steeply, to several layers. All four functionals put every checked deposition from a halide, a carbonyl or RuO4 too far uphill, by about half of its enthalpy's mean size, so a lack of growth, or etching, may be false even where they agree. This model missed our pass mark against published processes (70% of each outcome right, and temperatures within 50 K, better than guessing their median and 75% in order). So did an earlier version, whose cases guided its changes. It ran at its own doses, on flat faces, and is fitted to no case, but wasn't built blind to any. Growth counted, self-limited or not, at any temperature that the paper tried, unless one foreign solid stayed favoured. The figures are rev-vdW-DF2's. Its new cases are too few for a pass. Of 6 processes that grew the metal, it grew it in 3, but all of those are just old cases with one more dose. In 6 that grew an oxide or a nitride, it grew no metal, but nothing else either. For 7 precursors, its temperatures of decomposition were a mean 219 K from the published ones (42% of the absolute temperature; +162 K with its sign), or 120 K (23%; +40 K) if their carbon can become graphite, against 85 K for guessing their median. Many of the published ones are only upper bounds, and one is disputed. On the old cases, which are no test of the changes, it grew the metal in 19 of the 24 that did (RPBE in 4, and rev-vdW-DF2 in 2 if every adsorbate crowds every other), and wrongly in 3 of the 11 that didn't. It was off by 78 K (16%; +58 K) in 18 lowest reported temperatures of growth, against 47 K for guessing, and by 267 K (50%; +255 K) in 8 of decomposition, or 126 K (24%; +37 K) with graphite, against 86 K. Temperatures outside 50 to 650 °C count as those ends, and without graphite 9 of the 15 precursors didn't decompose below 650 °C. Most of the processes that grew the metal burn the ligands of Ru, Rh or Ir, and none confirms the model's growth from a chloride, or of a silicide or an aluminide. The model also missed our pass mark on published processes for Co, Cu, Ni, Pt, W and four nitrides, with no silicide or aluminide among them. They were listed beforehand, but the model was then changed after runs on closely related cycles, and a few weren't calculated. In rev-vdW-DF2 it grew the metal in 13 of 15 that did (7 if every adsorbate crowds every other, and 4 in RPBE), though two of those were only a Cu precursor's own decomposition. The count stayed at 13 until more of nitrogen's steps were added, which made it 14, but that came after these results had been seen, so the gain is no test. It grew the metal in just 2 of 12 more that had been set aside as poorer tests. It grew a conducting nitride in 2 of 10 that did, and only from 450 °C. Of 28 that gave an oxide, another nitride or nothing, it wrongly grew the conductor in 11 (4 with that crowding), and nothing in 14. With O₂ or O₃ as the only co-reactant, all 12 processes of Co, Cu, Ni and W really gave oxides, but it gave the metal in 7. It was off by a mean 122 K (23% of the absolute temperature; +89 K with its sign) in 11 lowest reported temperatures of growth, most of all on the nitrides, against 79 K for guessing their median. In 11 temperatures of decomposition, many only bounds and none on Cu or Ni, it was off by 264 K (51%; +264 K), or 135 K (26%; +84 K) with graphite, against 66 K. Those figures count as 650 °C the 2 that didn't grow below that, and the 7 that didn't decompose (1 with graphite)."], "members": [{"member": "Al(C2H5)3", "note": "With shared crowding, 0 K. Any metal from the precursor by itself grows at this compound face's rates, though it would soon cover the face, so such growth may be false. The precursor's carbon has no sink in the model's main runs, so any that stays shuts the face, and limits the growth by assumption. A lack of deposition by the precursor alone, or a window's upper end, is therefore no sign that it's stable. In the other limit, if its carbon can also become graphite with no barrier, which may be too easy, the precursor alone first goes on depositing at 250 °C in rev-vdW-DF2. Only bare C atoms and chains become graphite, so any other fragments can jam the face, and delay that by over 100 K. IrCl3 (which is assumed to be as volatile as IrI3) leaves as fast as its vapour pressure in the model allows at 575 to 650 °C in r²SCAN+rVV10. That rate is an upper bound, and the pressure can be several powers of ten off, so any etching, onset or end of growth there is unsure. At 325 °C in rev-vdW-DF2 the cycles don't settle, but swing, and their mean is given. Such swings need the model's uniform layer, and may not be real. In rev-vdW-DF2 at 200 and 300 to 375 °C a dose converts or removes nearly all of the main solid in the one layer within reach, so with a deeper reach it might go on. Near or below the simulated amounts of Cl*, DFT's layers rebuild the face or react, so their saturation is unsure, and a real face may go on reacting.", "r²SCAN+rVV10": 0.0, "optB88-vdW": 0.0, "RPBE": 0.0}, {"member": "Al(CH3)2Cl and then H2", "note": "Any metal from the precursor by itself grows at this compound face's rates, though it would soon cover the face, so such growth may be false. The precursor's carbon has no sink in the model's main runs, so any that stays shuts the face, and limits the growth by assumption. A lack of deposition by the precursor alone, or a window's upper end, is therefore no sign that it's stable. In the other limit, if its carbon can also become graphite with no barrier, which may be too easy, the precursor alone first goes on depositing at 250 °C in rev-vdW-DF2. Only bare C atoms and chains become graphite, so any other fragments can jam the face, and delay that by over 100 K. IrCl3 (which is assumed to be as volatile as IrI3) leaves as fast as its vapour pressure in the model allows at 575 to 650 °C in r²SCAN+rVV10. That rate is an upper bound, and the pressure can be several powers of ten off, so any etching, onset or end of growth there is unsure. At 200 °C in optB88-vdW the cycles don't settle, but swing, and their mean is given. Such swings need the model's uniform layer, and may not be real. In rev-vdW-DF2 at 175 to 400 °C a dose converts or removes nearly all of the main solid in the one layer within reach, so with a deeper reach it might go on. Near or below the simulated amounts of Cl*, DFT's layers rebuild the face or react, so their saturation is unsure, and a real face may go on reacting.", "rev-vdW-DF2": 0.0, "r²SCAN+rVV10": 0.0, "optB88-vdW": 0.0, "RPBE": 0.0}, {"member": "Al(CH3)3", "note": "Any metal from the precursor by itself grows at this compound face's rates, though it would soon cover the face, so such growth may be false. The precursor's carbon has no sink in the model's main runs, so any that stays shuts the face, and limits the growth by assumption. A lack of deposition by the precursor alone, or a window's upper end, is therefore no sign that it's stable. In the other limit, if its carbon can also become graphite with no barrier, which may be too easy, the precursor alone first goes on depositing at 250 °C in rev-vdW-DF2. Only bare C atoms and chains become graphite, so any other fragments can jam the face, and delay that by over 100 K. IrCl3 (which is assumed to be as volatile as IrI3) leaves as fast as its vapour pressure in the model allows at 575 to 650 °C in r²SCAN+rVV10. That rate is an upper bound, and the pressure can be several powers of ten off, so any etching, onset or end of growth there is unsure. At 400 °C in r²SCAN+rVV10 the cycles don't settle, but swing, and their mean is given. Such swings need the model's uniform layer, and may not be real. Near or below the simulated amounts of Cl*, DFT's layers rebuild the face or react, so their saturation is unsure, and a real face may go on reacting.", "rev-vdW-DF2": 0.0, "r²SCAN+rVV10": 0.0, "optB88-vdW": 0.0, "RPBE": 0.0}, {"member": "Al(CH3)3 and then H2", "note": "Any metal from the precursor by itself grows at this compound face's rates, though it would soon cover the face, so such growth may be false. The precursor's carbon has no sink in the model's main runs, so any that stays shuts the face, and limits the growth by assumption. A lack of deposition by the precursor alone, or a window's upper end, is therefore no sign that it's stable. In the other limit, if its carbon can also become graphite with no barrier, which may be too easy, the precursor alone first goes on depositing at 250 °C in rev-vdW-DF2. Only bare C atoms and chains become graphite, so any other fragments can jam the face, and delay that by over 100 K. IrCl3 (which is assumed to be as volatile as IrI3) leaves as fast as its vapour pressure in the model allows at 575 to 650 °C in r²SCAN+rVV10. That rate is an upper bound, and the pressure can be several powers of ten off, so any etching, onset or end of growth there is unsure. Growth counts as self-limited at 275 °C in r²SCAN+rVV10, though it's unlimited at a lower temperature. Only thresholds tell the two apart, so it may still rise in step with the dose. At 225 and 300 °C in rev-vdW-DF2; 350 °C in optB88-vdW the cycles don't settle, but swing, and their mean is given. Such swings need the model's uniform layer, and may not be real. In rev-vdW-DF2 at 225 to 400 °C a dose converts or removes nearly all of the main solid in the one layer within reach, so with a deeper reach it might go on. Near or below the simulated amounts of Cl*, DFT's layers rebuild the face or react, so their saturation is unsure, and a real face may go on reacting.", "rev-vdW-DF2": 0.0, "r²SCAN+rVV10": 0.0, "optB88-vdW": 0.0, "RPBE": 0.0}, {"member": "Al(CH3CH(CH2)CH3)3", "note": "Any metal from the precursor by itself grows at this compound face's rates, though it would soon cover the face, so such growth may be false. The precursor's carbon has no sink in the model's main runs, so any that stays shuts the face, and limits the growth by assumption. A lack of deposition by the precursor alone, or a window's upper end, is therefore no sign that it's stable. In the other limit, if its carbon can also become graphite with no barrier, which may be too easy, the precursor alone first goes on depositing at 250 °C in rev-vdW-DF2. Only bare C atoms and chains become graphite, so any other fragments can jam the face, and delay that by over 100 K. IrCl3 (which is assumed to be as volatile as IrI3) leaves as fast as its vapour pressure in the model allows at 575 to 650 °C in r²SCAN+rVV10. That rate is an upper bound, and the pressure can be several powers of ten off, so any etching, onset or end of growth there is unsure. At 250 °C in rev-vdW-DF2; 250 to 275 °C in optB88-vdW the cycles don't settle, but swing, and their mean is given. Such swings need the model's uniform layer, and may not be real. In rev-vdW-DF2 at 250 to 375 °C a dose converts or removes nearly all of the main solid in the one layer within reach, so with a deeper reach it might go on. Near or below the simulated amounts of Cl*, DFT's layers rebuild the face or react, so their saturation is unsure, and a real face may go on reacting.", "rev-vdW-DF2": 0.0, "r²SCAN+rVV10": 0.0, "optB88-vdW": 0.0, "RPBE": 0.0}, {"member": "Al(N(CH3)2)3 and then H2", "note": "With shared crowding, 50 K. Any metal from the precursor by itself grows at this compound face's rates, though it would soon cover the face, so such growth may be false. The precursor's carbon has no sink in the model's main runs, so any that stays shuts the face, and limits the growth by assumption. A lack of deposition by the precursor alone, or a window's upper end, is therefore no sign that it's stable. In the other limit, if its carbon can also become graphite with no barrier, which may be too easy, the precursor alone first goes on depositing at 250 °C in rev-vdW-DF2. Only bare C atoms and chains become graphite, so any other fragments can jam the face, and delay that by over 100 K. IrCl3 (which is assumed to be as volatile as IrI3) leaves as fast as its vapour pressure in the model allows at 575 to 650 °C in r²SCAN+rVV10. That rate is an upper bound, and the pressure can be several powers of ten off, so any etching, onset or end of growth there is unsure. At 225 °C in rev-vdW-DF2; 250 °C in optB88-vdW the cycles don't settle, but swing, and their mean is given. Such swings need the model's uniform layer, and may not be real. In rev-vdW-DF2 at 200 to 400 °C a dose converts or removes nearly all of the main solid in the one layer within reach, so with a deeper reach it might go on. Near or below the simulated amounts of Cl*, DFT's layers rebuild the face or react, so their saturation is unsure, and a real face may go on reacting.", "rev-vdW-DF2": 0.0, "r²SCAN+rVV10": 0.0, "optB88-vdW": 0.0, "RPBE": 0.0}, {"member": "AlCl3 and then H2", "note": "Any metal from the precursor by itself grows at this compound face's rates, though it would soon cover the face, so such growth may be false. The precursor's carbon has no sink in the model's main runs, so any that stays shuts the face, and limits the growth by assumption. A lack of deposition by the precursor alone, or a window's upper end, is therefore no sign that it's stable. In the other limit, if its carbon can also become graphite with no barrier, which may be too easy, the precursor alone first goes on depositing at 250 °C in rev-vdW-DF2. Only bare C atoms and chains become graphite, so any other fragments can jam the face, and delay that by over 100 K. IrCl3 (which is assumed to be as volatile as IrI3) leaves as fast as its vapour pressure in the model allows at 575 to 650 °C in r²SCAN+rVV10. That rate is an upper bound, and the pressure can be several powers of ten off, so any etching, onset or end of growth there is unsure. At 75 °C in rev-vdW-DF2, where no growth is given, Ir starts to deposit within 200 more cycles, though perhaps not as the pure film. A functional was run so long at one temperature at most, so growth may start late at others too. Near or below the simulated amounts of Cl*, DFT's layers rebuild the face or react, so their saturation is unsure, and a real face may go on reacting.", "rev-vdW-DF2": 0.0, "r²SCAN+rVV10": 0.0, "optB88-vdW": 0.0, "RPBE": 0.0}, {"member": "AlH(CH3)2", "note": "Any metal from the precursor by itself grows at this compound face's rates, though it would soon cover the face, so such growth may be false. The precursor's carbon has no sink in the model's main runs, so any that stays shuts the face, and limits the growth by assumption. A lack of deposition by the precursor alone, or a window's upper end, is therefore no sign that it's stable. In the other limit, if its carbon can also become graphite with no barrier, which may be too easy, the precursor alone first goes on depositing at 250 °C in rev-vdW-DF2. Only bare C atoms and chains become graphite, so any other fragments can jam the face, and delay that by over 100 K. IrCl3 (which is assumed to be as volatile as IrI3) leaves as fast as its vapour pressure in the model allows at 575 to 650 °C in r²SCAN+rVV10. That rate is an upper bound, and the pressure can be several powers of ten off, so any etching, onset or end of growth there is unsure. Growth counts as self-limited at 250 to 300 °C in r²SCAN+rVV10, though it's unlimited at a lower temperature. Only thresholds tell the two apart, so it may still rise in step with the dose. At 375 °C in rev-vdW-DF2 the cycles don't settle, but swing, and their mean is given. Such swings need the model's uniform layer, and may not be real. In rev-vdW-DF2 at 350 °C a dose converts or removes nearly all of the main solid in the one layer within reach, so with a deeper reach it might go on. Near or below the simulated amounts of Cl*, DFT's layers rebuild the face or react, so their saturation is unsure, and a real face may go on reacting.", "rev-vdW-DF2": 0.0, "r²SCAN+rVV10": 0.0, "optB88-vdW": 0.0, "RPBE": 0.0}, {"member": "AlH3(N(CH3)3)", "note": "Any metal from the precursor by itself grows at this compound face's rates, though it would soon cover the face, so such growth may be false. The precursor's carbon has no sink in the model's main runs, so any that stays shuts the face, and limits the growth by assumption. A lack of deposition by the precursor alone, or a window's upper end, is therefore no sign that it's stable. In the other limit, if its carbon can also become graphite with no barrier, which may be too easy, the precursor alone first goes on depositing at 250 °C in rev-vdW-DF2. Only bare C atoms and chains become graphite, so any other fragments can jam the face, and delay that by over 100 K. AlCl or IrCl3 (which is assumed to be as volatile as IrI3) leaves as fast as its vapour pressure in the model allows at 175 °C in rev-vdW-DF2; 575 to 650 °C in r²SCAN+rVV10; 150 to 200 °C in optB88-vdW. That rate is an upper bound, and the pressure can be several powers of ten off, so any etching, onset or end of growth there is unsure. At 150 to 200 °C in rev-vdW-DF2; 250 °C in r²SCAN+rVV10; 125 to 150 °C in optB88-vdW the cycles don't settle, but swing, and their mean is given. Such swings need the model's uniform layer, and may not be real. In rev-vdW-DF2 at 150 to 400 °C a dose converts or removes nearly all of the main solid in the one layer within reach, so with a deeper reach it might go on. Near or below the simulated amounts of Cl*, DFT's layers rebuild the face or react, so their saturation is unsure, and a real face may go on reacting.", "rev-vdW-DF2": 0.0, "r²SCAN+rVV10": 0.0, "optB88-vdW": 0.0, "RPBE": 0.0}, {"member": "AlI3 and then H2", "note": "With shared crowding, 50 K. Any metal from the precursor by itself grows at this compound face's rates, though it would soon cover the face, so such growth may be false. The precursor's carbon has no sink in the model's main runs, so any that stays shuts the face, and limits the growth by assumption. A lack of deposition by the precursor alone, or a window's upper end, is therefore no sign that it's stable. In the other limit, if its carbon can also become graphite with no barrier, which may be too easy, the precursor alone first goes on depositing at 250 °C in rev-vdW-DF2. Only bare C atoms and chains become graphite, so any other fragments can jam the face, and delay that by over 100 K. IrCl3 (which is assumed to be as volatile as IrI3) leaves as fast as its vapour pressure in the model allows at 575 to 650 °C in r²SCAN+rVV10. That rate is an upper bound, and the pressure can be several powers of ten off, so any etching, onset or end of growth there is unsure. In rev-vdW-DF2 at 150 to 400 °C a dose converts or removes nearly all of the main solid in the one layer within reach, so with a deeper reach it might go on. Near or below the simulated amounts of Cl*, DFT's layers rebuild the face or react, so their saturation is unsure, and a real face may go on reacting.", "rev-vdW-DF2": 0.0, "r²SCAN+rVV10": 0.0, "optB88-vdW": 0.0}]}]}